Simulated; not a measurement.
{"material": "Cmcm Sr₂Ta₂O₇(010) on P6₃/mmc TlInS₂(10-12)", "family": "junctions of semiconductors and insulators", "design": {"substrate": "TlInS2", "film": "Sr2Ta2O7", "fit": 1}, "method": "One abrupt interface between two stoichiometric slabs in vacuum, at 0 K, with the film strained to the substrate. Indices are on the axes of each space group's standard setting. Each crystal was relaxed beforehand in r²SCAN+rVV10 in VASP. The learned potential PET-MAD ranked its faces and endings, and with D3 chose the arrangement, and but for magnetic metals and some other magnets set the film's thinning and inner displacements and each slab's far face, which DFT holds as they are. r²SCAN+rVV10 in our DFT code (PAW, 480 eV, dipole correction) relaxed up to 6 Å on each side of the interface, and the same atoms of each slab alone, for up to three pairs of endings. The values are those of the pair with the highest work of separation less the cost of its two cuts, which is the potential's less what the bare slabs gain in DFT. Band edges are those of the unstrained bulk crystals in HSE06, plus any spin–orbit shift from r²SCAN in VASP, lined up by the atoms' potentials in each slab's middle, and followed to the interface along any field there.", "check_against_measurements": {"summary": "The valence offsets were compared with published measurements on 103 pairs, whatever face was measured, and the conduction offsets on 40, many of them derived from measured gaps. They were 0.91 and 0.93 eV off (root mean square). Half of the valence offsets were within 0.38 eV, but 19 missed by over 1 eV, and the worst by 3.9 eV. Sorted afterwards, those with a face that is said to be made neutral by a partly filled plane, or with a warning of a field, did no better than predicting no change, and those with a gap of over 6 eV were about 1.2 eV off. The work and the dipole are unchecked. About a fifth of the library was added after this comparison: most of its magnets, ordered alloys and semimetals, every crystal of over 24 atoms, and those with Pr, Nd or a noble gas.", "properties": {"valence offset": {"bar": "missed, with a mean error in a change of 0.92 eV, against a bar of 0.35 and 1.76 for predicting no change", "least_change_taken_as_resolved": "0.95 eV"}, "conduction offset": {"bar": "missed, with a mean error in a change of 0.70 eV, against a bar of 0.35 and 1.42 for predicting no change", "least_change_taken_as_resolved": "0.95 eV"}}}, "known_limit": "Our DFT code often warns that a k-mesh, which is shifted off Γ, lacks the crystal's symmetry. For 107 bulk crystals with that warning, the HSE06 gaps were within 0.1 eV of VASP's. Its effect on the slabs is untested.", "warnings": ["Spin–orbit coupling may close or invert TlInS₂'s gap, which these edges don't allow for, so they may be out by a few tenths of an eV.", "Nothing tests how far the two crystals would react in time, or whether this interface could be grown. Other faces, endings or oxygen contents can give very different values."], "caution": "Some of these results are doubtful; see the notes after them.", "substrate": {"formula": "TlInS2", "space_group": "P6_3/mmc", "lattice_lengths_A": [3.842, 3.842, 14.867], "face": "(10-12)", "cells_in_the_ending": 1, "outer_planes_before_relaxing": "S, TlS at 1.1 Å, In₂ at 1.6 Å, TlS at 2.1 Å (the cut goes through a plane of S₂, and leaves it partly filled, with S)", "on_the_relaxed_bare_face": "each element's outermost atom lies at a depth of 0.0 Å for S, 0.8 Å for Tl and 1.6 Å for In", "hse06_gap_eV": 0.78, "r2scan_rvv10_gap_without_spin_orbit_coupling_eV": 0.55, "spin_orbit_coupling_included": true, "bare_ionisation_energy_eV": 5.53, "bare_electron_affinity_eV": 4.74}, "film": {"formula": "Sr2Ta2O7", "space_group": "Cmcm", "lattice_lengths_A": [3.955, 27.185, 5.689], "face": "(010)", "cells_in_the_ending": 1, "outer_planes_before_relaxing": "SrO₂, TaO at 1.6 Å", "on_the_relaxed_bare_face": "each element's outermost atom lies at a depth of 0.0 Å for O, 0.5 Å for Sr and 1.2 Å for Ta", "note": "The lattice lengths are the unstrained crystal's, and the bare levels the strained film's.", "hse06_gap_eV": 4.36, "r2scan_rvv10_gap_without_spin_orbit_coupling_eV": 3.43, "spin_orbit_coupling_included": true, "bare_ionisation_energy_eV": 7.8, "bare_electron_affinity_eV": 3.44}, "fit": "3 cells of Sr₂Ta₂O₇(010) on 1 of TlInS₂(10-12), with [100] along [1-210], in 62.6 Å² and 196 atoms; the film is strained by −2.9% and −4.6% in the plane and +3.2% along its normal", "values": {"valence_offset_eV": -1.68, "conduction_offset_eV": 1.89, "work_of_separation_J_per_m2": 0.52, "shortest_distance_across_A": 2.17, "interface_dipole_eV": 0.59, "alignment": "straddling (type I), with the lower conduction edge in TlInS₂ and the higher valence edge in TlInS₂"}, "standard_errors": {}, "definitions": {"valence_offset_eV": "The film's valence edge less the substrate's.", "conduction_offset_eV": "The film's conduction edge less the substrate's.", "work_of_separation_J_per_m2": "The energy to part the interface into two relaxed slabs, with the film still strained.", "shortest_distance_across_A": "The shortest distance between an atom of the substrate and one of the film.", "interface_dipole_eV": "How far joining raises the film's levels against the substrate's, from where a common vacuum level puts them."}, "search": ["the learned potential PET-MAD, with D3's dispersion, relaxed 32 placings, and has a work of separation of 0.53 J/m² for this one", "TlInS₂ ends, before relaxing and in one cell of its face, in S, TlS at 1.1 Å, In₂ at 1.6 Å, TlS at 2.1 Å (the cut goes through a plane of S₂, and leaves it partly filled, with S)", "Sr₂Ta₂O₇ ends, before relaxing and in one cell of its face, in SrO₂, TaO at 1.6 Å"], "other_endings": [], "bonding": "shortest distance across 2.17 Å (O–In, the film's atom first); contacts within 1.17 times their covalent radii and 0.7 Å of both atoms' shortest: O–In 1.6 per nm² at 2.17 Å, Sr–S 6.4 per nm² at 3.08–3.19 Å", "structure": {"cell_A": [[3.842, 0.0, 0.0], [0.0, 16.288, 0.0], [0.0, 0.0, 67.2]], "symbols": "S Tl S In In S Tl S S Tl S In In S Tl S S Tl S In In S Tl S S Tl S In In S Tl S S Tl S In In S Tl S S Tl S In In S Tl S S Tl S In In S Tl S S Tl S In In S Tl S Sr O O Ta O O O Ta Sr O O O O Sr Ta O O O Ta O O Sr Sr O O Ta O O O Ta Sr O O O O Sr Ta O O O Ta O O Sr Sr O O Ta O O O Ta Sr O O O O Sr Ta O O O Ta O O Sr Sr O O Ta O O O Ta Sr O O O O Sr Ta O O O Ta O O Sr Sr O O Ta O O O Ta Sr O O O O Sr Ta O O O Ta O O Sr Sr O O Ta O O O Ta Sr O O O O Sr Ta O O O Ta O O Sr", "substrate_atoms": 64, "positions_from_the_learned_potential_A": [[1.92, 15.34, 7.57], [1.92, 1.99, 8.23], [3.84, 4.99, 8.61], [1.92, 6.44, 9.34], [3.84, 15.02, 9.15], [0.0, 8.37, 9.51], [1.93, 10.69, 9.48], [3.84, 0.9, 10.55], [1.92, 14.01, 10.78], [3.84, 3.78, 11.56], [1.92, 6.32, 11.87], [0.0, 8.12, 12.16], [1.92, 16.26, 12.18], [1.92, 9.87, 12.5], [0.0, 12.49, 12.63], [1.92, 2.21, 13.59], [3.84, 15.41, 13.76], [1.92, 5.19, 14.69], [0.0, 7.72, 14.77], [1.92, 9.49, 15.2], [3.84, 1.35, 15.2], [3.84, 11.26, 15.62], [1.92, 13.79, 15.7], [0.0, 3.57, 16.63], [1.92, 0.48, 16.8], [3.84, 6.55, 17.73], [1.92, 9.08, 17.81], [3.84, 10.85, 18.23], [1.92, 2.71, 18.23], [1.92, 12.62, 18.66], [0.0, 15.15, 18.74], [1.92, 4.93, 19.67], [3.84, 1.84, 19.84], [1.92, 7.91, 20.76], [0.0, 10.44, 20.85], [1.92, 12.21, 21.27], [3.84, 4.07, 21.27], [3.84, 13.98, 21.69], [1.92, 0.22, 21.78], [0.0, 6.29, 22.7], [1.92, 3.2, 22.87], [3.84, 9.27, 23.8], [1.92, 11.8, 23.88], [3.84, 13.57, 24.31], [1.92, 5.43, 24.31], [1.92, 15.34, 24.73], [0.0, 1.58, 24.81], [1.92, 7.65, 25.74], [3.84, 4.56, 25.91], [1.92, 10.78, 26.78], [3.84, 13.28, 27.14], [1.93, 15.1, 27.3], [0.0, 6.76, 27.22], [0.01, 0.34, 28.04], [1.93, 2.71, 28.35], [3.84, 9.19, 28.51], [1.92, 5.93, 28.86], [0.01, 12.39, 30.27], [1.92, 14.62, 30.99], [0.01, 0.1, 31.58], [1.93, 8.19, 29.96], [1.93, 1.78, 31.43], [0.0, 4.9, 31.12], [0.01, 7.79, 31.6], [0.01, 5.68, 59.06], [1.93, 7.0, 59.62], [1.93, 9.78, 59.63], [1.93, 8.4, 58.47], [0.01, 8.4, 58.07], [1.93, 7.09, 56.7], [1.93, 9.72, 56.71], [1.93, 5.69, 55.45], [0.01, 8.4, 55.42], [0.01, 5.68, 55.2], [1.93, 7.05, 53.93], [1.93, 9.76, 53.92], [0.01, 8.4, 52.65], [0.01, 5.68, 52.44], [1.93, 8.4, 52.39], [1.93, 6.99, 51.15], [1.93, 4.38, 51.15], [0.01, 5.69, 49.78], [1.93, 5.69, 49.47], [1.93, 6.99, 48.14], [1.93, 4.38, 48.14], [0.01, 8.4, 47.85], [1.93, 5.68, 45.96], [0.01, 7.09, 45.67], [0.01, 9.7, 45.67], [0.01, 8.4, 44.35], [1.93, 8.4, 44.04], [0.01, 7.09, 42.67], [0.01, 9.71, 42.67], [0.01, 5.69, 41.42], [1.93, 8.4, 41.37], [1.93, 5.68, 41.17], [0.01, 7.05, 39.89], [0.01, 9.76, 39.89], [1.93, 8.42, 38.6], [1.93, 5.69, 38.44], [0.01, 8.43, 38.33], [0.01, 6.85, 37.29], [0.01, 4.3, 37.02], [1.93, 5.58, 35.69], [0.01, 5.9, 35.42], [0.01, 7.55, 34.7], [0.01, 4.85, 33.85], [1.93, 8.76, 33.82], [0.01, 0.25, 59.06], [1.93, 1.57, 59.62], [1.93, 4.35, 59.63], [1.93, 2.97, 58.47], [0.01, 2.97, 58.07], [1.93, 1.66, 56.7], [1.93, 4.29, 56.71], [1.93, 0.26, 55.45], [0.01, 2.97, 55.42], [0.01, 0.25, 55.2], [1.93, 1.62, 53.93], [1.93, 4.33, 53.92], [0.01, 2.97, 52.65], [0.01, 0.26, 52.44], [1.93, 2.97, 52.39], [1.93, 1.56, 51.15], [1.93, 15.24, 51.15], [0.01, 0.26, 49.78], [1.93, 0.26, 49.47], [1.93, 1.56, 48.14], [1.93, 15.24, 48.14], [0.01, 2.97, 47.85], [1.93, 0.25, 45.96], [0.01, 1.66, 45.67], [0.01, 4.27, 45.67], [0.01, 2.97, 44.35], [1.93, 2.97, 44.04], [0.01, 1.66, 42.67], [0.01, 4.28, 42.67], [0.01, 0.26, 41.42], [1.93, 2.97, 41.37], [1.93, 0.25, 41.17], [0.01, 1.62, 39.89], [0.01, 4.33, 39.89], [1.93, 2.96, 38.6], [1.93, 0.24, 38.46], [0.01, 2.99, 38.34], [0.01, 1.43, 37.23], [0.01, 15.18, 37.01], [1.93, 0.08, 35.59], [0.01, 0.43, 35.42], [0.01, 2.08, 34.66], [0.01, 15.78, 33.71], [1.93, 3.38, 34.06], [0.01, 11.11, 59.06], [1.93, 12.43, 59.62], [1.93, 15.21, 59.63], [1.93, 13.83, 58.47], [0.01, 13.83, 58.07], [1.93, 12.52, 56.7], [1.93, 15.15, 56.71], [1.93, 11.12, 55.45], [0.01, 13.83, 55.42], [0.01, 11.11, 55.2], [1.93, 12.48, 53.93], [1.93, 15.19, 53.92], [0.01, 13.83, 52.65], [0.01, 11.11, 52.44], [1.93, 13.83, 52.39], [1.93, 12.42, 51.15], [1.93, 9.81, 51.15], [0.01, 11.12, 49.78], [1.93, 11.11, 49.47], [1.93, 12.42, 48.14], [1.93, 9.81, 48.14], [0.01, 13.83, 47.85], [1.93, 11.11, 45.96], [0.01, 12.52, 45.67], [0.01, 15.13, 45.67], [0.01, 13.83, 44.35], [1.93, 13.83, 44.04], [0.01, 12.52, 42.67], [0.01, 15.13, 42.67], [0.01, 11.11, 41.42], [1.93, 13.83, 41.37], [1.93, 11.11, 41.17], [0.01, 12.48, 39.89], [0.01, 15.19, 39.89], [1.93, 13.87, 38.6], [1.93, 11.11, 38.4], [0.01, 13.84, 38.33], [0.01, 12.33, 37.24], [0.01, 9.76, 37.04], [1.93, 11.06, 35.69], [0.01, 11.28, 35.37], [0.01, 12.92, 34.52], [0.01, 10.24, 33.86], [1.93, 14.2, 34.0]], "relaxed_positions_A": [[1.92, 15.34, 7.57], [1.92, 1.99, 8.23], [3.84, 4.99, 8.61], [1.92, 6.44, 9.34], [3.84, 15.02, 9.15], [0.0, 8.37, 9.51], [1.93, 10.69, 9.48], [3.84, 0.9, 10.55], [1.92, 14.01, 10.78], [3.84, 3.78, 11.56], [1.92, 6.32, 11.87], [0.0, 8.12, 12.16], [1.92, 16.26, 12.18], [1.92, 9.87, 12.5], [0.0, 12.49, 12.63], [1.92, 2.21, 13.59], [3.84, 15.41, 13.76], [1.92, 5.19, 14.69], [0.0, 7.72, 14.77], [1.92, 9.49, 15.2], [3.84, 1.35, 15.2], [3.84, 11.26, 15.62], [1.92, 13.79, 15.7], [0.0, 3.57, 16.63], [1.92, 0.48, 16.8], [3.84, 6.55, 17.73], [1.92, 9.08, 17.81], [3.84, 10.85, 18.23], [1.92, 2.71, 18.23], [1.92, 12.62, 18.66], [0.0, 15.15, 18.74], [1.92, 4.93, 19.67], [3.84, 1.84, 19.84], [1.92, 7.91, 20.76], [0.0, 10.44, 20.85], [1.92, 12.21, 21.27], [3.84, 4.07, 21.27], [3.84, 13.98, 21.69], [1.92, 0.22, 21.78], [0.0, 6.29, 22.7], [1.92, 3.2, 22.87], [3.84, 9.27, 23.8], [1.92, 11.8, 23.88], [3.84, 13.57, 24.31], [1.92, 5.43, 24.31], [1.92, 15.34, 24.73], [0.0, 1.58, 24.81], [1.92, 7.65, 25.74], [3.84, 4.56, 25.91], [1.92, 10.73, 26.82], [3.84, 13.29, 27.15], [1.92, 15.1, 27.32], [0.0, 6.74, 27.25], [0.0, 0.39, 27.97], [1.92, 2.69, 28.47], [3.84, 9.2, 28.54], [1.92, 5.91, 28.84], [0.01, 12.56, 30.2], [1.93, 14.67, 30.93], [0.01, 0.15, 31.62], [1.92, 8.15, 29.98], [1.93, 1.83, 31.53], [0.0, 4.8, 31.25], [0.0, 7.73, 31.6], [0.01, 5.68, 59.02], [1.93, 7.01, 59.58], [1.93, 9.79, 59.59], [1.93, 8.4, 58.42], [0.01, 8.4, 58.03], [1.93, 7.09, 56.66], [1.93, 9.73, 56.67], [1.93, 5.69, 55.4], [0.01, 8.41, 55.38], [0.01, 5.69, 55.16], [1.93, 7.05, 53.88], [1.93, 9.76, 53.88], [0.01, 8.4, 52.6], [0.01, 5.69, 52.4], [1.93, 8.41, 52.35], [1.93, 7.0, 51.1], [1.93, 4.39, 51.1], [0.01, 5.69, 49.73], [1.93, 5.69, 49.42], [1.93, 6.99, 48.09], [1.93, 4.38, 48.1], [0.01, 8.4, 47.81], [1.93, 5.69, 45.91], [0.01, 7.1, 45.63], [0.01, 9.71, 45.63], [0.01, 8.41, 44.3], [1.93, 8.41, 43.99], [0.01, 7.1, 42.63], [0.01, 9.71, 42.63], [0.01, 5.69, 41.38], [1.93, 8.4, 41.33], [1.93, 5.69, 41.12], [0.01, 7.05, 39.85], [0.01, 9.76, 39.85], [1.93, 8.42, 38.56], [1.93, 5.7, 38.42], [0.01, 8.44, 38.31], [0.01, 6.85, 37.26], [0.01, 4.27, 36.94], [1.93, 5.63, 35.68], [0.01, 5.94, 35.4], [0.01, 7.58, 34.67], [0.01, 4.84, 33.85], [1.93, 8.79, 33.8], [0.01, 0.25, 59.02], [1.93, 1.58, 59.58], [1.93, 4.36, 59.59], [1.93, 2.97, 58.42], [0.01, 2.97, 58.03], [1.93, 1.66, 56.66], [1.93, 4.3, 56.67], [1.93, 0.26, 55.4], [0.01, 2.98, 55.38], [0.01, 0.26, 55.16], [1.93, 1.62, 53.88], [1.93, 4.33, 53.88], [0.01, 2.97, 52.6], [0.01, 0.26, 52.4], [1.93, 2.98, 52.35], [1.93, 1.57, 51.1], [1.93, 15.24, 51.1], [0.01, 0.26, 49.73], [1.93, 0.26, 49.42], [1.93, 1.56, 48.09], [1.93, 15.24, 48.1], [0.01, 2.97, 47.81], [1.93, 0.26, 45.91], [0.01, 1.67, 45.63], [0.01, 4.28, 45.63], [0.01, 2.98, 44.3], [1.93, 2.98, 43.99], [0.01, 1.67, 42.63], [0.01, 4.28, 42.63], [0.01, 0.26, 41.38], [1.93, 2.98, 41.33], [1.93, 0.26, 41.12], [0.01, 1.62, 39.85], [0.01, 4.33, 39.85], [1.93, 2.97, 38.55], [1.93, 0.24, 38.43], [0.01, 2.99, 38.3], [0.01, 1.43, 37.18], [0.01, 15.18, 36.97], [1.93, 0.05, 35.56], [0.01, 0.39, 35.39], [0.01, 2.02, 34.6], [0.01, 15.73, 33.68], [1.93, 3.37, 34.32], [0.01, 11.11, 59.02], [1.93, 12.43, 59.58], [1.93, 15.22, 59.59], [1.93, 13.83, 58.42], [0.01, 13.83, 58.03], [1.93, 12.52, 56.66], [1.93, 15.16, 56.67], [1.93, 11.12, 55.4], [0.01, 13.84, 55.38], [0.01, 11.12, 55.16], [1.93, 12.48, 53.88], [1.93, 15.19, 53.88], [0.01, 13.83, 52.6], [0.01, 11.12, 52.4], [1.93, 13.84, 52.35], [1.93, 12.43, 51.1], [1.93, 9.82, 51.1], [0.01, 11.12, 49.73], [1.93, 11.12, 49.42], [1.93, 12.42, 48.09], [1.93, 9.81, 48.1], [0.01, 13.83, 47.81], [1.93, 11.12, 45.91], [0.01, 12.53, 45.63], [0.01, 15.14, 45.63], [0.01, 13.83, 44.3], [1.93, 13.84, 43.99], [0.01, 12.53, 42.63], [0.01, 15.14, 42.63], [0.01, 11.12, 41.38], [1.93, 13.83, 41.33], [1.93, 11.12, 41.12], [0.01, 12.48, 39.85], [0.01, 15.19, 39.85], [1.93, 13.87, 38.56], [1.93, 11.12, 38.37], [0.01, 13.84, 38.3], [0.01, 12.33, 37.19], [0.01, 9.76, 36.99], [1.93, 11.04, 35.65], [0.01, 11.27, 35.34], [0.01, 12.91, 34.51], [0.01, 10.26, 33.81], [1.93, 14.17, 33.98]], "largest_force_eV_per_A": 0.037}, "notes_on_the_results": {"warnings": ["TlInS₂'s bare levels, and so the dipole, are those of its partly filled plane, and may be far from a real surface's. So may the line-up, where the crystals hardly bond.", "In the slab of Sr₂Ta₂O₇, the elements' potentials have shifted from the bulk's by amounts that differ by 0.37 eV, and their mean places its edges.", "The joined cell has rearranged, moving an atom of In in TlInS₂ by 1.2 Å, and another search could end elsewhere."]}, "run_times": ["structure search with the learned potential PET-MAD and D3 (196 atoms): 510 s on 16 vCPUs (AMD EPYC).", "r²SCAN+rVV10 potentials and edges of a bulk crystal in our DFT code, 2 runs (8 to 22 atoms): 5 to 7 s each on 16 vCPUs (AMD EPYC).", "HSE06 band edges of a bulk crystal in our DFT code (8 atoms): 12 s on 16 vCPUs (AMD EPYC).", "HSE06 band edges of a bulk crystal in our DFT code (22 atoms): 16 s on 60 vCPUs (Intel Xeon).", "r²SCAN+rVV10 relaxation of a slab in our DFT code, 3 runs (64 to 196 atoms): 105 to 1,358 s each on 16 vCPUs (Intel Xeon).", "r²SCAN+rVV10 single point of a slab in our DFT code, 3 runs (64 to 196 atoms): 41 to 542 s each on 16 vCPUs (AMD EPYC, Intel Xeon)."]}